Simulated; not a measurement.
{"formula": "Sc10In3Bi3", "space_group": "P-62m", "property": "orbital make-up of the electronic states", "method": {"name": "r²SCAN, with Löwdin's projections of the states", "program": "our DFT code", "known_error": "In our tests on 61 crystals, our DFT code and VASP agreed within 0.05 eV on a centre and 1 point on a share nine times in ten, but another choice of orbitals often changes a share by 10 to 60% of itself, and typically moves a centre by 0.1 eV, or by 0.3 for an early metal's d and 0.7 for a metal's p."}, "notes": ["Our DFT code projects the states on free atoms' orbitals, made orthogonal by Löwdin's method, and our own script averages over energy, so counts and shares are approximate.", "A shell's centre is the mean energy of the middle 80% of its filled states, over all its element's atoms, and its marks are the means around their 10% and 90% points. Its count includes its share of the bonds, so a formally empty shell has one too.", "Energies are from the Fermi level, and states are counted down to −17 eV. A shell may have gaps between its marks, so its centre is a mean and needn't be a level. Weight in a distant band can pull a mark far out, and the centre too.", "Densities of states are of both spins, and are converged to about 5%, except beside narrow peaks and in dips. Those at the Fermi level are averaged over about 0.1 eV, so beside a steep edge they take in its tail.", "The rest of the states lies in shells that aren't named, such as most elements' outer s, or in no orbital, as between the atoms. Most metals' empty p shells aren't projected on, so their neighbours' counts and shares take in part of that weight.", "The d shell of Sc is wide enough to take in part of the neighbours' states, so its weight in the filled states and at the Fermi level can be too high.", "These states are calculated without spin–orbit coupling, which would split Bi 6p and In 5p."], "caution": "The crystal's structure or ground state is in some doubt; see the notes after the results.", "values": {"filled_shells": {"Sc 3d": {"electrons_per_atom": 1.8, "centre_eV": -1.38, "lower_mark_eV": -4.5, "upper_mark_eV": -0.2}, "In 5s": {"electrons_per_atom": 1.3, "centre_eV": -5.76, "lower_mark_eV": -6.7, "upper_mark_eV": -3.0}, "In 5p": {"electrons_per_atom": 2.9, "centre_eV": -1.76, "lower_mark_eV": -4.3, "upper_mark_eV": -0.6}, "Bi 6s": {"electrons_per_atom": 1.6, "centre_eV": -11.73, "lower_mark_eV": -12.0, "upper_mark_eV": -9.6}, "Bi 6p": {"electrons_per_atom": 3.9, "centre_eV": -3.31, "lower_mark_eV": -5.0, "upper_mark_eV": -1.7}}, "states_at_the_fermi_level_per_eV_per_atom": 0.48, "mean_states_per_eV_per_atom_in_ranges_from_the_fermi_level": {"−1.5 to 0 eV": 0.8, "−0.3 to 0 eV": 0.65, "0 to 0.3 eV": 0.7, "0 to 1.5 eV": 0.98}, "shares_at_the_fermi_level_percent": {"Sc 3d": 85, "In 5p": 6, "Bi 6p": 2, "the rest": 7}, "states_at_the_fermi_level_per_eV_per_atom_of_its_element": {"Sc 3d": 0.65, "In 5s": 0.004, "In 5p": 0.14, "Bi 6s": 0.006, "Bi 6p": 0.047}}, "structure": {"cell": {"a": 8.503, "c": 6.156}, "sites": [["Sc", "3f", 0.2362, 0, 0], ["Sc", "3g", 0.7661, 0, 0.5], ["Sc", "4h", "1/3", "2/3", 0.2417], ["In", "3f", 0.608, 0, 0], ["Bi", "3g", 0.3957, 0, 0.5]], "relaxed_in": "r²SCAN", "starting_structure": "a guess, made by putting other elements into another crystal's structure, and relaxing or resizing it with learned potentials"}, "ground_state": {"method": "r²SCAN", "program": "our DFT code", "energy_above_hull_meV_per_atom": 1, "magnetic_order": "ferromagnetic", "kind_of_order_is_decided_in_this_method": false}, "notes_on_the_results": {"notes": ["Within 1.5 eV of the Fermi level the density of states, per eV and atom and averaged over about 0.1 eV, is highest (1.35) at +0.90 eV. Within 1.5 eV of the Fermi level it is lowest (0.48) at the Fermi level.", "The remaining notes are on the crystal's structure and ground state.", "The magnetic order is undecided, since the lowest states are too close to rank with confidence. DFT often gives a metal weak moments that the real one lacks, so this one's may not be real."]}, "run_times": {"this_property": ["Our DFT code, r²SCAN single point with density of states (16 atoms, 150 k-points, 891-point k-mesh for the density of states, spin-polarised): 2.1 min on 16 vCPUs (AMD EPYC)."]}}